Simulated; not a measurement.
{"subject": "Diffusion of H along the (10-11)[1-210] symmetric tilt boundary of Ti (hcp)", "series": ["Solutes and the host's own atoms diffusing along the (10-11)[1-210] symmetric tilt boundary of Ti (hcp), in which the moving element changes", "Diffusion of H along grain boundaries of Ti (hcp), in which the boundary changes", "Diffusion of H along the (10-11)[1-210] symmetric tilt boundary of metals, in which the host changes"], "method": "Plane-wave PAW r²SCAN, at a cutoff of 510 eV, with no spin–orbit coupling, zero-point energy, tunnelling or entropy. The periodic cell has 120 sites and one defect, 9.0 Å from its images. Its size is fixed, as are the atoms at its second boundary, 13.5 Å away. The perfect crystal's cell has 96 sites, and meshes that are about as dense. A learned potential proposed the defect's forms and the hops between them, some of several atoms at once, within about 4.5 Å of the boundary. An optimiser of ours then relaxed on r²SCAN's forces the forms that might be lowest, and the forms and saddles of the lowest routes, aiming at 0.03 eV/Å, on 5 k-points and with a Gaussian smearing of 0.25 eV. Those runs had no spin. Hops in which atoms pass from site to site in a ring round the cell were left out. Each relaxed hop was traced from end to end, in steps that move no atom by more than about 0.7 Å, so a short one may have no points but its ends and its top. No frequencies were calculated. Each energy is a single point on 25 k-points, with a search for lower electronic states, extrapolated from a smearing of 0.15 eV. There the program solves a few k-points and interpolates to the rest, and the search's trials take a coarser mesh. The other methods are such single points on r²SCAN's deciding structures, on 25 k-points, scaled to their own volume of Ti: PBEsol (480 eV, lengths × 0.9884) and RPBE (480 eV, lengths × 1.0113). Lengths, charges and moments are r²SCAN's. A route is a chain of hops that carries H on without end, at least partly along the named direction, and its migration barrier is its highest point over that defect's lowest form. Each activation energy counts from the lowest state in its own cell, so where the boundary binds the mover it can have a higher one than the crystal and still carry more. An activation energy adds the cost of forming that defect from the lowest state of H in the same cell, with the host's atoms taken from or given to the perfect crystal. H was made to travel only as an interstitial.", "known_errors": "In random cases without a gap, a second search, twice as hard and on another potential, changed the easiest direction's value by 0.03 eV on average (2% of the mean value), and by over 0.1 eV in 4 of 32, and the other direction's by 0.02 eV on average (1% of the mean value), and by over 0.1 eV in 3 of 32. In tests, mostly of metals' grain boundaries, a new search in a cell of about twice the area changed the easiest direction's value by 0.15 eV on average (8% of the mean value), and by over 0.1 eV in 7 of 12, and the other direction's by 0.13 eV on average (6% of the mean value), and by over 0.1 eV in 3 of 11. One ordered boundary or interface at 0 K isn't a real one, which is more disordered and has many routes.", "lab_check": "This sort missed its lab check, of activation energies in metals. Differences between guests in one metal were off by 0.41 eV, or 148% of their measured size. Differences between metals' self-diffusion were off by 0.50 eV, or 54% of their measured size. Most guests' measurements are of the triple product, which includes segregation, and were compared with the route's top over the guest in the perfect crystal. The median of three of our higher-energy boundaries stood for a polycrystal. Each was taken in its easiest direction, though a real polycrystal needs the harder ones too.", "clean_boundary": {"method": "r²SCAN", "crystal": "hcp", "disorientation_deg": 57.44, "energy_J_m2": 0.133, "excess_volume_A": 0.09, "work_of_separation_J_m2": 3.79, "roomiest_hole_radius_A": 2.05, "roomiest_hole_radius_in_the_bulk_A": 2.05, "repeat_in_coincidence_cells": 1, "found_by": "A search of 2,821 trials on interatomic potentials, ranked by the learned PET-MAD, varied the grains' slide, the boundary's number of atoms and its repeat, at the crystal's composition. r²SCAN relaxed the lowest candidates, and this is the lowest of those that ended soundly, or the simplest that ties with it."}, "in_the_perfect_crystal": [{"defect": "H on a site", "searched": {"PET-MAD": {"starts": 5, "forms": 1}, "r²SCAN": {"forms": 1}}, "forms": [{"form": "A", "H": {"neighbours_A": {"Ti": [1.94, 2.05, 2.05, 2.09, 2.09]}, "next_atom_beyond_those_A": 3.51, "Voronoi_volume_A3": 12.4, "from_the_nearest_Ti_site_A": 1.94}, "over_the_lowest_form_eV": {"r²SCAN": 0.0}}], "lowest_form_over_the_lowest_state_of_H_here_eV": {"r²SCAN": 2.06, "PBEsol": 1.94, "RPBE": 1.81}}, {"defect": "H as an interstitial", "searched": {"PET-MAD": {"starts": 23, "forms": 2, "paths": 18}, "r²SCAN": {"forms": 2, "paths": 1, "further_tops_looked_at": 2}}, "forms": [{"form": "A", "H": {"neighbours_A": {"Ti": [2.08, 2.08, 2.08, 2.09, 2.09, 2.09]}, "next_atom_beyond_those_A": 3.6, "Voronoi_volume_A3": 9.1}, "over_the_lowest_form_eV": {"r²SCAN": 0.0}}, {"form": "B", "H": {"neighbours_A": {"Ti": [1.83, 1.83, 1.83, 1.9]}, "next_atom_beyond_those_A": 2.85, "Voronoi_volume_A3": 9.7}, "over_the_lowest_form_eV": {"r²SCAN": 0.08}}], "lowest_form_over_the_lowest_state_of_H_here_eV": {"r²SCAN": 0.0, "PBEsol": 0.0, "RPBE": 0.0}, "main_hops": [{"hop": 1, "between_forms": ["A", "B"], "atoms_that_move_A": [["H", 1.83]], "H_at_the_top": {"neighbours_A": {"Ti": [1.77, 1.78, 1.79]}, "next_atom_beyond_those_A": 2.58, "Voronoi_volume_A3": 9.9}, "top_over_its_two_ends_eV": {"r²SCAN": [0.55, 0.47]}, "top_over_the_lowest_form_eV": {"r²SCAN": 0.55}}], "lowest_route_in_any_direction": {"hops_in_a_repeat": 2, "repeat_A": 2.93, "highest_hop": 1, "migration_barrier_eV": {"r²SCAN": 0.55, "PBEsol": 0.54, "RPBE": 0.47}}}], "at_the_boundary": [{"defect": "H on a site", "searched": {"PET-MAD": {"starts": 21, "forms": 7}, "r²SCAN": {"forms": 2}}, "forms": [{"form": "A", "H": {"height_A": 0.0, "neighbours_A": {"Ti": [1.91, 1.91, 1.97, 1.97]}, "next_atom_beyond_those_A": 3.11, "Voronoi_volume_A3": 11.8, "from_the_nearest_Ti_site_A": 1.39}, "over_the_lowest_form_eV": {"r²SCAN": 0.0}}], "lowest_form_over_the_lowest_state_of_H_here_eV": {"r²SCAN": 1.26, "PBEsol": 1.15, "RPBE": 1.14}}, {"defect": "H as an interstitial", "searched": {"PET-MAD": {"starts": 61, "forms": 13, "paths": 166}, "r²SCAN": {"forms": 9, "paths": 7, "further_tops_looked_at": 4}}, "forms": [{"form": "A", "H": {"height_A": 2.24, "neighbours_A": {"Ti": [2.05, 2.06, 2.06, 2.06, 2.12, 2.3]}, "next_atom_beyond_those_A": 3.5, "Voronoi_volume_A3": 9.4}, "over_the_lowest_form_eV": {"r²SCAN": 0.0}}, {"form": "B", "H": {"height_A": 1.05, "neighbours_A": {"Ti": [1.86, 1.89, 1.89, 1.93]}, "next_atom_beyond_those_A": 2.7, "Voronoi_volume_A3": 10.2}, "over_the_lowest_form_eV": {"r²SCAN": 0.02}}, {"form": "C", "H": {"height_A": 3.38, "neighbours_A": {"Ti": [2.07, 2.08, 2.08, 2.08, 2.11, 2.13]}, "next_atom_beyond_those_A": 3.45, "Voronoi_volume_A3": 9.2}, "over_the_lowest_form_eV": {"r²SCAN": 0.08}}, {"form": "D", "H": {"height_A": 2.94, "neighbours_A": {"Ti": [1.85, 1.85, 1.85, 1.93]}, "next_atom_beyond_those_A": 2.83, "Voronoi_volume_A3": 9.9}, "over_the_lowest_form_eV": {"r²SCAN": 0.1}}, {"form": "E", "H": {"height_A": 3.35, "neighbours_A": {"Ti": [1.84, 1.84, 1.85, 1.93]}, "next_atom_beyond_those_A": 2.82, "Voronoi_volume_A3": 9.9}, "over_the_lowest_form_eV": {"r²SCAN": 0.11}}, {"form": "F", "H": {"height_A": 1.1, "neighbours_A": {"Ti": [1.85, 1.85, 1.85, 1.85]}, "next_atom_beyond_those_A": 3.03, "Voronoi_volume_A3": 9.9}, "over_the_lowest_form_eV": {"r²SCAN": 0.12}}, {"form": "G", "H": {"height_A": 1.71, "neighbours_A": {"Ti": [1.81, 1.83, 1.83, 1.88]}, "next_atom_beyond_those_A": 2.98, "Voronoi_volume_A3": 9.7}, "over_the_lowest_form_eV": {"r²SCAN": 0.23}}], "lowest_form_over_the_lowest_state_of_H_here_eV": {"r²SCAN": 0.0, "PBEsol": 0.0, "RPBE": 0.0}, "main_hops": [{"hop": 1, "between_forms": ["F", "A"], "atoms_that_move_A": [["H", 1.66]], "H_at_the_top": {"height_A": 1.41, "neighbours_A": {"Ti": [1.81, 1.85, 1.85]}, "next_atom_beyond_those_A": 2.48, "Voronoi_volume_A3": 10.3}, "top_over_its_two_ends_eV": {"r²SCAN": [0.22, 0.35]}, "top_over_the_lowest_form_eV": {"r²SCAN": 0.35}}, {"hop": 2, "between_forms": ["A", "B"], "atoms_that_move_A": [["H", 1.9]], "H_at_the_top": {"height_A": 1.45, "neighbours_A": {"Ti": [1.81, 1.81, 1.84]}, "next_atom_beyond_those_A": 2.68, "Voronoi_volume_A3": 10.5}, "top_over_its_two_ends_eV": {"r²SCAN": [0.43, 0.41]}, "top_over_the_lowest_form_eV": {"r²SCAN": 0.43}}, {"hop": 3, "between_forms": ["A", "E"], "atoms_that_move_A": [["H", 1.82]], "H_at_the_top": {"height_A": 2.97, "neighbours_A": {"Ti": [1.78, 1.8, 1.8]}, "next_atom_beyond_those_A": 2.56, "Voronoi_volume_A3": 10.2}, "top_over_its_two_ends_eV": {"r²SCAN": [0.52, 0.42]}, "top_over_the_lowest_form_eV": {"r²SCAN": 0.52}}, {"hop": 4, "between_forms": ["G", "C"], "atoms_that_move_A": [["H", 1.68]], "H_at_the_top": {"height_A": 2.45, "neighbours_A": {"Ti": [1.79, 1.83, 1.83]}, "next_atom_beyond_those_A": 2.45, "Voronoi_volume_A3": 10.0}, "top_over_its_two_ends_eV": {"r²SCAN": [0.3, 0.45]}, "top_over_the_lowest_form_eV": {"r²SCAN": 0.53}}, {"hop": 5, "between_forms": ["D", "C"], "atoms_that_move_A": [["H", 1.85]], "H_at_the_top": {"height_A": 2.98, "neighbours_A": {"Ti": [1.78, 1.8, 1.81]}, "next_atom_beyond_those_A": 2.6, "Voronoi_volume_A3": 10.1}, "top_over_its_two_ends_eV": {"r²SCAN": [0.47, 0.5]}, "top_over_the_lowest_form_eV": {"r²SCAN": 0.58}}], "lowest_route_along_[1-210]": {"hops_in_a_repeat": 2, "repeat_A": {"[1-210]": 2.94, "[10-1-2]": 0.0}, "highest_hop": 2, "migration_barrier_eV": {"r²SCAN": 0.43, "PBEsol": 0.42, "RPBE": 0.37}}, "lowest_route_along_[10-1-2]": {"hops_in_a_repeat": 6, "repeat_A": {"[1-210]": 1.47, "[10-1-2]": 5.29}, "highest_hop": 5, "migration_barrier_eV": {"r²SCAN": 0.58, "PBEsol": 0.55, "RPBE": 0.51}}}], "result": {"in the perfect crystal": {"carried_in_r²SCAN_by": "H as an interstitial", "activation_energy_eV": {"r²SCAN": 0.55, "PBEsol": 0.54, "RPBE": 0.47}}, "along [1-210]": {"carried_in_r²SCAN_by": "H as an interstitial", "activation_energy_eV": {"r²SCAN": 0.43, "PBEsol": 0.42, "RPBE": 0.37}}, "along [10-1-2]": {"carried_in_r²SCAN_by": "H as an interstitial", "activation_energy_eV": {"r²SCAN": 0.58, "PBEsol": 0.55, "RPBE": 0.51}}, "segregation_energy_eV_negative_if_bound": {"r²SCAN": -0.09, "PBEsol": -0.09, "RPBE": -0.09}, "easiest_top_over_the_lowest_state_in_the_perfect_crystal_eV": {"r²SCAN": 0.34, "PBEsol": 0.33, "RPBE": 0.28}, "easiest_direction_less_the_perfect_crystal_eV": {"r²SCAN": -0.12, "PBEsol": -0.12, "RPBE": -0.1}, "agreement": "The methods agree on the sign. In r²SCAN, PBEsol and RPBE the activation energy is lower along the boundary. They span 0.02 eV, or 17% of the largest.", "with_the_segregation_energy_counted": {"about": "That difference plus the segregation energy is the change in the activation energy of the flux of H, while it's dilute and in equilibrium with the perfect crystal. A strongly bound one soon fills its sites, and then gains less.", "easiest_direction_less_the_perfect_crystal_eV": {"r²SCAN": -0.2, "PBEsol": -0.21, "RPBE": -0.19}, "agreement": "The methods agree on the sign. In r²SCAN, PBEsol and RPBE that flux has a lower activation energy along the boundary. They span 0.02 eV, or 10% of the largest."}, "log10_rates": {"about": "The common logarithm of (kT/h) exp(−E/kT), per second, with that activation energy as E. The prefactor is assumed, and entropies and correlation are left out, so it may be off by a few powers of ten.", "at_100_C": {"easiest direction": {"r²SCAN": 7.1, "PBEsol": 7.2, "RPBE": 7.9, "spread": 0.8}, "perfect crystal": {"r²SCAN": 5.5, "PBEsol": 5.6, "RPBE": 6.5, "spread": 1.0}}, "at_400_C": {"easiest direction": {"r²SCAN": 9.9, "PBEsol": 10.0, "RPBE": 10.4, "spread": 0.5}, "perfect crystal": {"r²SCAN": 9.0, "PBEsol": 9.1, "RPBE": 9.6, "spread": 0.6}}}}, "structures": {"of": "H as an interstitial, at the boundary, relaxed in r²SCAN", "cell_A": [[7.3393, -5.2894, 0.0], [7.3393, 5.2894, 0.0], [0.0, 0.0, 26.9414]], "boundary_at_z_A": 13.47, "symbols": "Ti Ti Ti Ti Ti Ti Ti Ti Ti Ti Ti Ti Ti Ti Ti Ti Ti Ti Ti Ti Ti Ti Ti Ti Ti Ti Ti Ti Ti Ti Ti Ti Ti Ti Ti Ti Ti Ti Ti Ti Ti Ti Ti Ti Ti Ti Ti Ti Ti Ti Ti Ti Ti Ti Ti Ti Ti Ti Ti Ti Ti Ti Ti Ti Ti Ti Ti Ti Ti Ti Ti Ti Ti Ti Ti Ti Ti Ti Ti Ti Ti Ti Ti Ti Ti Ti Ti Ti Ti Ti Ti Ti Ti Ti Ti Ti Ti Ti Ti Ti Ti Ti Ti Ti Ti Ti Ti Ti Ti Ti Ti Ti Ti Ti Ti Ti Ti Ti Ti Ti H", "lowest_form_A": [[1.47, 2.96, 0.0], [1.47, 0.16, 0.0], [4.4, 2.96, 0.0], [4.4, 0.16, 0.0], [7.34, 2.96, 0.0], [7.34, 0.16, 0.0], [10.28, 2.96, 0.0], [10.28, 0.16, 0.0], [13.21, 2.96, 0.0], [13.21, 0.16, 0.0], [0.0, 1.45, 2.1], [0.0, 4.23, 2.42], [1.47, 2.66, 4.33], [-0.0, 0.18, 4.66], [0.0, 3.89, 6.56], [1.47, 1.42, 6.9], [1.47, 5.13, 8.81], [-0.0, 2.66, 9.13], [1.47, 1.09, 11.04], [1.47, 3.86, 11.36], [0.0, 2.34, 13.46], [-0.0, 5.13, 13.47], [1.47, 3.86, 15.58], [1.47, 1.07, 15.88], [0.0, 2.64, 17.8], [1.47, 5.09, 18.15], [1.47, 1.42, 20.04], [-0.01, 3.88, 20.37], [-0.0, 0.18, 22.28], [1.47, 2.65, 22.61], [0.0, 4.22, 24.52], [-0.0, 1.44, 24.84], [2.94, 1.45, 2.1], [2.94, 4.23, 2.42], [4.4, 2.66, 4.33], [2.94, 0.18, 4.66], [2.94, 3.89, 6.56], [4.4, 1.42, 6.9], [4.4, 5.13, 8.81], [2.94, 2.66, 9.13], [4.4, 1.08, 11.05], [4.4, 3.86, 11.36], [2.93, 2.34, 13.46], [2.94, 5.13, 13.47], [4.41, 3.84, 15.57], [4.41, 1.06, 15.9], [2.93, 2.64, 17.81], [4.39, 5.12, 18.12], [4.4, 1.41, 20.04], [2.94, 3.88, 20.37], [2.94, 0.18, 22.28], [4.4, 2.65, 22.61], [2.94, 4.22, 24.52], [2.94, 1.44, 24.84], [5.87, 1.45, 2.1], [5.87, 4.23, 2.42], [7.34, 2.66, 4.33], [5.87, 0.18, 4.66], [5.87, 3.88, 6.57], [7.34, 1.42, 6.9], [7.34, 5.13, 8.8], [5.87, 2.65, 9.14], [7.34, 1.08, 11.05], [7.34, 3.87, 11.35], [5.87, 2.35, 13.44], [5.87, 5.15, 13.48], [7.31, 3.86, 15.57], [7.3, 1.06, 15.9], [5.86, 2.66, 17.82], [7.35, 5.11, 18.14], [7.34, 1.42, 20.04], [5.87, 3.87, 20.38], [5.87, 0.18, 22.28], [7.34, 2.65, 22.61], [5.87, 4.22, 24.52], [5.87, 1.44, 24.84], [8.81, 1.45, 2.1], [8.81, 4.23, 2.42], [10.28, 2.66, 4.33], [8.81, 0.18, 4.66], [8.81, 3.89, 6.56], [10.27, 1.42, 6.9], [10.27, 5.13, 8.8], [8.81, 2.65, 9.13], [10.27, 1.08, 11.05], [10.27, 3.87, 11.35], [8.8, 2.35, 13.41], [8.81, 5.14, 13.46], [10.3, 3.86, 15.57], [10.32, 1.06, 15.9], [8.81, 2.61, 17.82], [10.26, 5.11, 18.14], [10.27, 1.42, 20.04], [8.81, 3.88, 20.37], [8.81, 0.17, 22.28], [10.27, 2.65, 22.61], [8.81, 4.22, 24.52], [8.81, 1.44, 24.84], [11.74, 1.45, 2.1], [11.74, 4.23, 2.42], [13.21, 2.66, 4.33], [11.74, 0.18, 4.66], [11.74, 3.88, 6.57], [13.21, 1.42, 6.9], [13.21, 5.13, 8.81], [11.74, 2.65, 9.14], [13.21, 1.08, 11.05], [13.21, 3.86, 11.36], [11.74, 2.34, 13.44], [11.74, 5.14, 13.48], [13.2, 3.84, 15.57], [13.2, 1.06, 15.9], [11.75, 2.66, 17.82], [13.22, 5.12, 18.12], [13.21, 1.41, 20.04], [11.75, 3.87, 20.39], [11.74, 0.18, 22.28], [13.21, 2.65, 22.61], [11.74, 4.22, 24.52], [11.74, 1.44, 24.84], [8.8, 2.46, 15.71]], "top_of_the_easiest_route_A": [[1.47, 2.96, 0.0], [1.47, 0.16, 0.0], [4.4, 2.96, 0.0], [4.4, 0.16, 0.0], [7.34, 2.96, 0.0], [7.34, 0.16, 0.0], [10.28, 2.96, 0.0], [10.28, 0.16, 0.0], [13.21, 2.96, 0.0], [13.21, 0.16, 0.0], [0.0, 1.45, 2.1], [0.0, 4.23, 2.42], [1.47, 2.65, 4.32], [0.0, 0.18, 4.66], [0.0, 3.89, 6.56], [1.47, 1.42, 6.89], [1.47, 5.13, 8.8], [0.0, 2.66, 9.13], [1.47, 1.09, 11.03], [1.48, 3.86, 11.36], [0.0, 2.34, 13.44], [0.01, 5.14, 13.47], [1.48, 3.86, 15.58], [1.45, 1.08, 15.88], [-0.0, 2.66, 17.81], [1.48, 5.11, 18.15], [1.46, 1.43, 20.05], [-0.01, 3.88, 20.38], [-0.0, 0.18, 22.29], [1.47, 2.65, 22.61], [-0.0, 4.22, 24.52], [-0.0, 1.44, 24.84], [2.94, 1.45, 2.1], [2.94, 4.23, 2.42], [4.4, 2.66, 4.33], [2.94, 0.18, 4.65], [2.94, 3.89, 6.56], [4.4, 1.42, 6.89], [4.41, 5.12, 8.8], [2.94, 2.66, 9.12], [4.4, 1.08, 11.03], [4.4, 3.85, 11.35], [2.94, 2.32, 13.46], [2.95, 5.1, 13.45], [4.42, 3.85, 15.58], [4.43, 1.09, 15.89], [2.94, 2.65, 17.8], [4.4, 5.12, 18.14], [4.41, 1.42, 20.05], [2.94, 3.88, 20.38], [2.94, 0.18, 22.28], [4.4, 2.65, 22.61], [2.93, 4.23, 24.52], [2.94, 1.44, 24.84], [5.87, 1.45, 2.1], [5.87, 4.23, 2.42], [7.34, 2.66, 4.33], [5.87, 0.18, 4.65], [5.87, 3.89, 6.55], [7.34, 1.43, 6.9], [7.34, 5.13, 8.78], [5.87, 2.65, 9.12], [7.32, 1.08, 11.03], [7.32, 3.88, 11.32], [5.88, 2.35, 13.44], [5.89, 5.13, 13.48], [7.36, 3.84, 15.59], [7.32, 1.05, 15.91], [5.88, 2.66, 17.82], [7.34, 5.13, 18.13], [7.34, 1.41, 20.05], [5.88, 3.88, 20.38], [5.87, 0.18, 22.29], [7.34, 2.65, 22.62], [5.87, 4.22, 24.52], [5.87, 1.44, 24.84], [8.81, 1.44, 2.1], [8.81, 4.23, 2.42], [10.28, 2.65, 4.33], [8.81, 0.18, 4.66], [8.81, 3.88, 6.56], [10.28, 1.42, 6.9], [10.27, 5.12, 8.79], [8.81, 2.65, 9.14], [10.29, 1.08, 11.03], [10.29, 3.88, 11.34], [8.79, 2.34, 13.28], [8.81, 5.15, 13.46], [10.32, 3.92, 15.61], [10.28, 1.05, 15.89], [8.81, 2.64, 17.87], [10.27, 5.11, 18.16], [10.27, 1.42, 20.06], [8.8, 3.89, 20.39], [8.81, 0.18, 22.29], [10.27, 2.65, 22.62], [8.81, 4.23, 24.52], [8.81, 1.44, 24.84], [11.74, 1.45, 2.1], [11.74, 4.23, 2.42], [13.21, 2.66, 4.32], [11.74, 0.18, 4.65], [11.74, 3.88, 6.56], [13.21, 1.42, 6.89], [13.21, 5.12, 8.79], [11.74, 2.65, 9.12], [13.21, 1.09, 11.04], [13.22, 3.86, 11.35], [11.77, 2.34, 13.42], [11.76, 5.14, 13.47], [13.21, 3.85, 15.58], [13.21, 1.06, 15.9], [11.74, 2.65, 17.82], [13.2, 5.12, 18.12], [13.21, 1.42, 20.05], [11.74, 3.88, 20.38], [11.74, 0.18, 22.28], [13.21, 2.65, 22.61], [11.74, 4.22, 24.52], [11.74, 1.44, 24.84], [9.55, 2.43, 14.92]]}, "run_times": ["search for forms and paths on the learned potential PET-MAD, 12 runs (96 to 121 atoms): 1 to 309 s each on 8 vCPUs (AMD EPYC, Intel Xeon).", "search for forms and paths on the learned potential PET-MAD (121 atoms): 1,381 s on 16 vCPUs (AMD EPYC).", "force constants on the learned potential PET-MAD, from which DFT's optimiser starts, 8 runs (120 to 121 atoms): 31 to 131 s each on 8 vCPUs (AMD EPYC, Intel Xeon).", "r²SCAN relaxations of forms, paths and saddles in the DFT code, 9 runs (120 to 121 atoms): 14 to 103 s each on one H100.", "r²SCAN single point, with a search for lower electronic states, in the DFT code, 14 runs (120 to 121 atoms): 52 to 80 s each on one H100.", "PBEsol stresses of the perfect crystal, for its lattice, in the DFT code (2 atoms): 13 s on 16 vCPUs (AMD EPYC).", "PBEsol single point, with a search for lower electronic states, in the DFT code, 7 runs (120 to 121 atoms): 24 to 30 s each on one H100.", "RPBE stresses of the perfect crystal, for its lattice, in the DFT code (2 atoms): 15 s on 16 vCPUs (AMD EPYC).", "RPBE single point, with a search for lower electronic states, in the DFT code, 7 runs (120 to 121 atoms): 26 to 34 s each on one H100.", "r²SCAN relaxations of forms, paths and saddles in the DFT code, 5 runs (96 to 97 atoms): 101 to 1,259 s each on 8 vCPUs (AMD EPYC 9755).", "r²SCAN single point, with a search for lower electronic states, in the DFT code, 5 runs (96 to 97 atoms): 1,541 to 2,664 s each on 8 vCPUs (AMD EPYC 9755).", "PBEsol single point, with a search for lower electronic states, in the DFT code, 4 runs (96 to 97 atoms): 611 to 807 s each on 8 vCPUs (AMD EPYC 9755).", "RPBE single point, with a search for lower electronic states, in the DFT code, 4 runs (96 to 97 atoms): 750 to 1,054 s each on 8 vCPUs (AMD EPYC 9755, Intel Xeon 6975P-C)."]}